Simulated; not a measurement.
{"series": "incorporation of an adatom, as the crystal changes (dopant: Al; its sublattice: cation sites; face: (110); cover: none)", "what_changes": "the crystal", "about": "These values are gathered from the members' own records, and the series may have further members that aren't given here. A pair of members is compared in the methods that have both. The methods disagree on it if two put it in opposite orders, each by more than any stated margin, and it's otherwise too close to tell if one is within that margin. Signs are counted likewise. A percentage is null where the mean size is within the margin. Agreement between methods doesn't show that they're right.", "quantities": [{"quantity": "the incorporation energy, in eV", "methods_and_checks": ["Plane-wave PAW DFT on slabs in the DFT code, with no zero-point terms. A learned potential proposed the structures, r²SCAN+rVV10 converged them, and any other method is a single point on those. This sort of energy hasn't been checked against measurements. RPBE has no dispersion term, so can put a state that dispersion binds, as it does a large adsorbed molecule, far too high. The methods' agreement is therefore also counted without it."], "members": [{"member": "GaAs", "note": "Its own record lists a doubt.", "r²SCAN+rVV10": -0.57, "HSE06-D3(BJ)": -0.67, "rev-vdW-DF2": -0.59, "RPBE": -0.64}, {"member": "GaP", "r²SCAN+rVV10": -0.65, "HSE06-D3(BJ)": -0.72, "rev-vdW-DF2": -0.72, "RPBE": -0.73}, {"member": "GaSb", "note": "On a finer k-mesh, r²SCAN+rVV10 gives -0.32 eV.", "r²SCAN+rVV10": -0.36, "HSE06-D3(BJ)": -0.39, "rev-vdW-DF2": -0.38, "RPBE": -0.42}, {"member": "InAs", "note": "The program warned of one of its states in HSE06-D3(BJ).", "r²SCAN+rVV10": -0.96, "HSE06-D3(BJ)": -0.93, "rev-vdW-DF2": -0.93, "RPBE": -1.0}], "agreement": {"margin": 0.03, "all methods but RPBE": {"on_each_member's_sign": {"agree": 4, "disagree": 0}, "on_each_pair's_order": {"agree": 6, "disagree": 0}}, "all methods": {"on_each_member's_sign": {"agree": 4, "disagree": 0}, "on_each_pair's_order": {"agree": 6, "disagree": 0}}, "HSE06-D3(BJ) against r²SCAN+rVV10": {"on_each_member's_sign": {"agree": 4, "disagree": 0}, "on_each_pair's_order": {"agree": 6, "disagree": 0}, "mean_difference": -0.0425, "mean_absolute_difference_as_percent_of_the_mean_size": 9.1, "mean_absolute_difference_in_changes_between_members_as_percent_of_their_mean_size": 22.9}, "rev-vdW-DF2 against r²SCAN+rVV10": {"on_each_member's_sign": {"agree": 4, "disagree": 0}, "on_each_pair's_order": {"agree": 6, "disagree": 0}, "mean_difference": -0.02, "mean_absolute_difference_as_percent_of_the_mean_size": 5.5, "mean_absolute_difference_in_changes_between_members_as_percent_of_their_mean_size": 16.0}, "RPBE against r²SCAN+rVV10": {"on_each_member's_sign": {"agree": 4, "disagree": 0}, "on_each_pair's_order": {"agree": 6, "disagree": 0}, "mean_difference": -0.0625, "mean_absolute_difference_as_percent_of_the_mean_size": 9.8, "mean_absolute_difference_in_changes_between_members_as_percent_of_their_mean_size": 6.9}}}]}